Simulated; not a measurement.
{"series": "Wet etching by H₃O⁺ (hydrolysis), with 3 further water molecules: Si(CH₃)₂ in a ring of O and SiH₂", "what_changes": "the ring's size", "about": "These values are gathered from the members' own records, and the series may have further members that aren't given here. A pair of members is compared in the methods that have both. The methods disagree on it if two put it in opposite orders, each by more than any stated margin, and it's otherwise too close to tell if one is within that margin. Signs are counted likewise. A percentage is null where the mean size is within the margin. Agreement between methods doesn't show that they're right.", "quantities": [{"quantity": "the free-energy barrier at 25 °C, in kJ/mol, as the largest rise from the separate reactants, their complex or an intermediate", "methods_and_checks": ["Each cluster is a free molecule, whose name gives the bond that breaks after a dash, or as atoms 1 and 2 of its SMILES, and one step's rate isn't a film's etch rate. The functionals' values are def2-TZVPD single points by PySCF 2.15.1, in SMD water unless another continuum is named, on B3LYP-D4's structures, which a learned potential proposed, and with B3LYP-D4's vibrations. Any CCSD(T) is Psi4 1.11's DLPNO, with MP2's correction to the basis limit and ωB97M-V's solvation. The separate reactants are the cluster alone, and the etchant with its waters, each at 1 mol/L but for water, which is pure. Every method's barrier is along the path whose top is the lowest found by ωB97M-V, though it may start from a minimum beside that path, and every method's highest free energy is on that same path, which needn't be the lowest by the other methods. These calculations missed their check against measurements. ωB97M-V's barriers are 13 kJ/mol (17%) off on average for molecules in water, and order 49 of 53 clearly different pairs rightly, but its differences are about as far off as the measured ones are large. Against films' etch rates it's 27 kJ/mol (30%) off for Si, Ge and their compounds, and 44 (54%) too low for metals' oxides. It orders only 24 of 35 clear pairs of films rightly, and wrongly makes nitride faster than silica in dilute HF, and Ge slower than Si in H₂O₂.", "H₃O⁺ has to stay beside the bond, and one of its own few waters attacks, so its barrier is probably higher than in a bath. ", "Water's own path also runs in such a bath, so a barrier above water's doesn't mean that this etchant slows the step."], "members": [{"member": "Si(CH₃)₂–O in the ring Si(CH₃)₂O(SiH₂O)", "note": "Associative.", "PBE0-D3(BJ)": 49.6, "r²SCAN-D4": 48.1, "LC-ωPBE-D3(BJ)": 52.5, "CCSD(T)": 53.5, "ωB97M-V in C-PCM": 51.9}, {"member": "Si(CH₃)₂–O in the ring Si(CH₃)₂O(SiH₂O)₂", "note": "Direct.", "PBE0-D3(BJ)": 102.6, "r²SCAN-D4": 99.3, "LC-ωPBE-D3(BJ)": 103.5, "ωB97M-V in C-PCM": 101.0}, {"member": "Si(CH₃)₂–O in the ring Si(CH₃)₂O(SiH₂O)₃", "note": "Associative. Its record lists a doubt.", "PBE0-D3(BJ)": 103.7, "r²SCAN-D4": 105.3, "LC-ωPBE-D3(BJ)": 101.7, "ωB97M-V in C-PCM": 102.6}]}, {"quantity": "the path's highest free energy above the separate reactants at 25 °C, in kJ/mol", "methods_and_checks": ["Each cluster is a free molecule, whose name gives the bond that breaks after a dash, or as atoms 1 and 2 of its SMILES, and one step's rate isn't a film's etch rate. The functionals' values are def2-TZVPD single points by PySCF 2.15.1, in SMD water unless another continuum is named, on B3LYP-D4's structures, which a learned potential proposed, and with B3LYP-D4's vibrations. Any CCSD(T) is Psi4 1.11's DLPNO, with MP2's correction to the basis limit and ωB97M-V's solvation. The separate reactants are the cluster alone, and the etchant with its waters, each at 1 mol/L but for water, which is pure. Every method's barrier is along the path whose top is the lowest found by ωB97M-V, though it may start from a minimum beside that path, and every method's highest free energy is on that same path, which needn't be the lowest by the other methods. These calculations missed their check against measurements. ωB97M-V's barriers are 13 kJ/mol (17%) off on average for molecules in water, and order 49 of 53 clearly different pairs rightly, but its differences are about as far off as the measured ones are large. Against films' etch rates it's 27 kJ/mol (30%) off for Si, Ge and their compounds, and 44 (54%) too low for metals' oxides. It orders only 24 of 35 clear pairs of films rightly, and wrongly makes nitride faster than silica in dilute HF, and Ge slower than Si in H₂O₂.", "H₃O⁺ has to stay beside the bond, and one of its own few waters attacks, so its barrier is probably higher than in a bath. ", "Water's own path also runs in such a bath, so a barrier above water's doesn't mean that this etchant slows the step."], "members": [{"member": "Si(CH₃)₂–O in the ring Si(CH₃)₂O(SiH₂O)", "PBE0-D3(BJ)": 49.6, "r²SCAN-D4": 48.1, "LC-ωPBE-D3(BJ)": 52.5, "CCSD(T)": 53.5, "ωB97M-V in C-PCM": 51.9}, {"member": "Si(CH₃)₂–O in the ring Si(CH₃)₂O(SiH₂O)₂", "PBE0-D3(BJ)": 102.6, "r²SCAN-D4": 99.3, "LC-ωPBE-D3(BJ)": 103.5, "ωB97M-V in C-PCM": 101.0}, {"member": "Si(CH₃)₂–O in the ring Si(CH₃)₂O(SiH₂O)₃", "PBE0-D3(BJ)": 103.7, "r²SCAN-D4": 105.3, "LC-ωPBE-D3(BJ)": 101.7, "ωB97M-V in C-PCM": 102.6}]}]}